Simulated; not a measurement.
{"formula": "Tc2SbO6", "space_group": "C2/c", "property": "altermagnetism and spin splitting", "method": {"name": "r²SCAN", "program": "dft", "known_error": "Its classing of a given order agreed with a second analysis for all 137 antiferromagnets in our tests, so it is as sure as the calculated order and structure."}, "notes": ["These values belong to the calculated collinear order, which may well not be the real one, and another order would have others.", "The values leave out spin–orbit coupling.", "The remaining notes are on the crystal's structure and ground state.", "Without a U, r²SCAN can turn an insulating oxide or halide with moments into a metal.", "r²SCAN can give a metal moments that are too large, or that the real one lacks, and can choose the wrong order."], "caution": "The crystal's structure or ground state is in some doubt; see the notes after the results.", "values": {"is_altermagnet": false, "largest_spin_moment_within_a_sphere_μB": 0.79, "best_other_order_less_best_altermagnet_meV_per_magnetic_atom": -16}, "structure": {"cell": {"a": 16.215, "b": 4.876, "c": 5.472, "beta": 90.47}, "sites": [["Tc", "8f", 0.1803, 0.2309, 0.3893], ["Sb", "4e", 0, 0.6967, 0.25], ["O", "8f", 0.0689, 0.4128, 0.4236], ["O", "8f", 0.1397, 0.0294, 0.1143], ["O", "8f", 0.2162, 0.4723, 0.6658]], "relaxed_in": "r²SCAN", "starting_structure": "a guess, made by putting other elements into another crystal's structure, and relaxing or resizing it with learned potentials"}, "ground_state": {"method": "r²SCAN", "program": "dft", "energy_above_hull_meV_per_atom": 38, "magnetic_order": "antiferromagnetic"}, "notes_on_the_results": {"notes": ["In the calculated order, spins are opposed in all of the Tc–Tc pairs at 2.56 Å and in half at 3.54 Å. The real crystal's pattern can be another.", "It isn't an altermagnet, since a translation takes one spin's atoms to the other's, which makes the two spins' bands the same at every k-point. Of the orders that were searched, the best altermagnet lies 16 meV per Tc higher. That compares the best order of each sort on the structure and k-points of the search's rougher runs, and so leaves out what each gains by relaxing.", "The remaining notes are on the crystal's structure and ground state.", "In its magnetic order, a distortion shifts atoms by up to 0.02 Å, which is averaged out in the structure that is given."]}}